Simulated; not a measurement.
{"series": "Pairs of Al on a site of Zr with a defect on a site of Hf in polar Hf0.5Zr0.5O2 with its cations ordered, at the charge 0", "what_changes": "the partner", "about": "These values are gathered from the members' own records, and the series may have further members that aren't given here. A pair of members is compared in the methods that have both. The methods disagree on it if two put it in opposite orders, each by more than any stated margin, and it's otherwise too close to tell if one is within that margin. Signs are counted likewise. A percentage is null where the mean size is within the margin. Agreement between methods doesn't show that they're right.", "quantities": [{"quantity": "the relaxation volume, in Å³", "methods_and_checks": ["Plane-wave PAW DFT, from supercells' stresses, with each method on its own lattice. Against measurements, and as a share of their mean size, HSE06 missed the volumes of 12 dopants in Si, Ge, GaAs and diamond by 20% on average, the pressure shifts of 16 levels in Si, Ge, GaAs and InP by 19%, and the traceless dipoles of 6 defects in Si and diamond by 26%, with every clear sign right. Most of those levels' shifts are largely the band's own. No other host was checked, and so no oxide or nitride."], "members": [{"member": "Ta on a site of Hf", "HSE06": -6.2, "DD-r²SCAN": -6.6, "r²SCAN": -6.3}, {"member": "W on a site of Hf", "HSE06": -8.3, "DD-r²SCAN": -8.5, "r²SCAN": -8.3}, {"member": "Y on a site of Hf", "HSE06": 6.5, "DD-r²SCAN": 6.3, "r²SCAN": 6.5}], "agreement": {"margin": 0.7, "all methods": {"on_each_member's_sign": {"agree": 3, "disagree": 0}, "on_each_pair's_order": {"agree": 3, "disagree": 0}}, "DD-r²SCAN against HSE06": {"on_each_member's_sign": {"agree": 3, "disagree": 0}, "on_each_pair's_order": {"agree": 3, "disagree": 0}, "mean_difference": -0.267, "mean_absolute_difference_as_percent_of_the_mean_size": 3.8, "mean_absolute_difference_in_changes_between_members_as_percent_of_their_mean_size": 1.4}, "r²SCAN against HSE06": {"on_each_member's_sign": {"agree": 3, "disagree": 0}, "on_each_pair's_order": {"agree": 3, "disagree": 0}, "mean_difference": -0.0333, "mean_absolute_difference_as_percent_of_the_mean_size": 0.5, "mean_absolute_difference_in_changes_between_members_as_percent_of_their_mean_size": 0.7}}}]}